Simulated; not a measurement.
{"formula": "RaMg(CO3)2", "space_group": "R-3m", "property": "orbital make-up of the electronic states", "method": {"name": "r²SCAN, with Löwdin's projections of the states", "program": "our DFT code", "known_error": "In our tests on 61 crystals, our DFT code and VASP agreed within 0.05 eV on a centre and 1 point on a share nine times in ten, but another choice of orbitals often changes a share by 10 to 60% of itself, and typically moves a centre by 0.1 eV, or by 0.3 for an early metal's d and 0.7 for a metal's p."}, "notes": ["Our DFT code projects the states on free atoms' orbitals, made orthogonal by Löwdin's method, and our own script averages over energy, so counts and shares are approximate.", "A shell's centre is the mean energy of the middle 80% of its filled states, over all its element's atoms, and its marks are the means around their 10% and 90% points. Its count includes its share of the bonds, so a formally empty shell has one too.", "What a shell has below the lowest energy that is counted, as in the 2s bands of N, O and F, is left out, so its count can be short.", "Energies are from the valence-band top, and states are counted down to −12 eV. A shell may have gaps between its marks, so its centre is a mean and needn't be a level. Weight in a distant band can pull a mark far out, and the centre too.", "The shares of the highest filled and the lowest empty state are means over any states that are degenerate with them. Those within 0.3 eV can differ, since a flatter band nearby can outweigh that state.", "The rest of the states lies in shells that aren't named, such as most elements' outer s, or in no orbital, as between the atoms. Most metals' empty p shells aren't projected on, so their neighbours' counts and shares take in part of that weight.", "The empty d shell of Ra is projected on for the shares, and not for the counts.", "The d shell of Ra is wide enough to take in part of the neighbours' states, so its weight in the filled states can be too high.", "The values leave out spin–orbit coupling.", "The remaining notes are on the crystal's structure and ground state.", "Nearly all the compounds of Ra from which the hull is built are copies of like elements' compounds, so a missing competing phase is likelier than usual.", "The gap in r²SCAN is typically 20 to 30% too narrow, by our tests."], "structure": {"cell": {"a": 5.076, "c": 16.905}, "sites": [["Ra", "3a", 0, 0, 0], ["Mg", "3b", 0, 0, 0.5], ["C", "6c", 0, 0, 0.2382], ["O", "18h", 0.146, 0.854, 0.2404]], "relaxed_in": "r²SCAN", "starting_structure": "a guess, made by putting other elements into another crystal's structure, with its cell estimated from like compounds, by learned potentials and a fit to DFT's volumes"}, "values": {"filled_shells": {"C 2p": {"electrons_per_atom": 1.4, "centre_eV": -6.26, "lower_mark_eV": -7.4, "upper_mark_eV": -5.8}, "O 2p": {"electrons_per_atom": 4.9, "centre_eV": -3.45, "lower_mark_eV": -7.6, "upper_mark_eV": -0.9}}, "shares_within_0.3_eV_of_the_valence_band_top_percent": {"O 2p": 99, "the rest": 1}, "shares_within_0.3_eV_of_the_conduction_band_bottom_percent": {"C 2p": 41, "O 2p": 22, "Ra 6d": 22, "the rest": 15}, "shares_of_the_highest_filled_state_percent": {"O 2p": 100}, "shares_of_the_lowest_empty_state_percent": {"C 2p": 50, "O 2p": 27, "the rest": 23}}, "ground_state": {"method": "r²SCAN", "program": "our DFT code", "energy_above_hull_meV_per_atom": 0, "magnetic_order": "none"}, "notes_on_the_results": {"notes": ["The remaining notes are on the crystal's structure and ground state.", "The crystal's relaxation began in space group R-3c with 20 atoms in the primitive cell, and ended within 0.03 Å of the higher symmetry of space group R-3m."]}, "run_times": {"this_property": ["Our DFT code, r²SCAN single point with density of states, 2 runs (10 atoms, 7×7×7 k-mesh, 14×14×14 k-mesh for the density of states): 15 to 26 s each on 16 vCPUs (Intel Xeon).", "Of these, the runs added for the analysis of the shells (methods run: r²SCAN) used 6.9 vCPU-minutes.", "Of these, the runs added for the analysis of the band edges (methods run: r²SCAN) used 4.0 vCPU-minutes.", "A calculation may also rest on runs that weren't added for it."]}}